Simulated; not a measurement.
{"material": "P-6m2 GaSe(0001) on C2/c Y₂SiO₅(20-1)", "family": "junctions of semiconductors and insulators", "design": {"substrate": "Y2SiO5", "film": "GaSe", "fit": 1}, "method": "One abrupt interface between two stoichiometric slabs in vacuum, at 0 K, with the film strained to the substrate. Indices are on the axes of each space group's standard setting. Each crystal was relaxed beforehand in r²SCAN+rVV10 in VASP. The learned potential PET-MAD ranked its faces and endings, and with D3 chose the arrangement, and but for magnetic metals and some other magnets set the film's thinning and inner displacements and each slab's far face, which DFT holds as they are. r²SCAN+rVV10 in our DFT code (PAW, 480 eV, dipole correction) relaxed up to 6 Å on each side of the interface, and the same atoms of each slab alone, for up to three pairs of endings. The values are those of the pair with the highest work of separation less the cost of its two cuts, which is the potential's less what the bare slabs gain in DFT. Band edges are those of the unstrained bulk crystals in HSE06, plus any spin–orbit shift from r²SCAN in VASP, lined up by the atoms' potentials in each slab's middle, and followed to the interface along any field there.", "check_against_measurements": {"summary": "The valence offsets were compared with published measurements on 103 pairs, whatever face was measured, and the conduction offsets on 40, many of them derived from measured gaps. They were 0.91 and 0.93 eV off (root mean square). Half of the valence offsets were within 0.38 eV, but 19 missed by over 1 eV, and the worst by 3.9 eV. Sorted afterwards, those with a face that is said to be made neutral by a partly filled plane, or with a warning of a field, did no better than predicting no change, and those with a gap of over 6 eV were about 1.2 eV off. The work and the dipole are unchecked. About a fifth of the library was added after this comparison: most of its magnets, ordered alloys and semimetals, every crystal of over 24 atoms, and those with Pr, Nd or a noble gas.", "properties": {"valence offset": {"bar": "missed, with a mean error in a change of 0.92 eV, against a bar of 0.35 and 1.76 for predicting no change", "least_change_taken_as_resolved": "0.95 eV"}, "conduction offset": {"bar": "missed, with a mean error in a change of 0.70 eV, against a bar of 0.35 and 1.42 for predicting no change", "least_change_taken_as_resolved": "0.95 eV"}}}, "known_limit": "Our DFT code often warns that a k-mesh, which is shifted off Γ, lacks the crystal's symmetry. For 107 bulk crystals with that warning, the HSE06 gaps were within 0.1 eV of VASP's. Its effect on the slabs is untested.", "warnings": ["Only those faces of Y₂SiO₅ that have small cells were tried, so it may have one of lower energy.", "Nothing tests how far the two crystals would react in time, or whether this interface could be grown. Other faces, endings or oxygen contents can give very different values."], "substrate": {"formula": "Y2SiO5", "space_group": "C2/c", "lattice_lengths_A": [14.412, 6.704, 10.377], "face": "(20-1)", "cells_in_the_ending": 1, "outer_planes_before_relaxing": "O, YO at 1.0 Å, YSiO₂ at 1.5 Å, O at 1.6 Å", "on_the_relaxed_bare_face": "each element's outermost atom lies at a depth of 0.0 Å for O, 0.9 Å for Y and 1.1 Å for Si", "hse06_gap_eV": 6.56, "r2scan_rvv10_gap_without_spin_orbit_coupling_eV": 5.42, "spin_orbit_coupling_included": true, "bare_ionisation_energy_eV": 7.45, "bare_electron_affinity_eV": 0.89}, "film": {"formula": "GaSe", "space_group": "P-6m2", "lattice_lengths_A": [3.76, 3.76, 16.028], "face": "(0001)", "cells_in_the_ending": 1, "outer_planes_before_relaxing": "Se, Ga at 1.2 Å", "on_the_relaxed_bare_face": "each element's outermost atom lies at a depth of 0.0 Å for Se and 1.2 Å for Ga", "note": "The lattice lengths are the unstrained crystal's, and the bare levels the strained film's.", "hse06_gap_eV": 1.78, "r2scan_rvv10_gap_without_spin_orbit_coupling_eV": 1.39, "spin_orbit_coupling_included": true, "bare_ionisation_energy_eV": 5.39, "bare_electron_affinity_eV": 3.61}, "fit": "5 cells of GaSe(0001) on 1 of Y₂SiO₅(20-1), with [10-10] along [010], in 59.9 Å² and 176 atoms; the film is strained by +2.9% and −4.9% in the plane and +0.7% along its normal", "values": {"valence_offset_eV": 1.83, "conduction_offset_eV": -2.95, "work_of_separation_J_per_m2": 0.39, "shortest_distance_across_A": 2.88, "interface_dipole_eV": -0.23, "alignment": "straddling (type I), with the lower conduction edge in GaSe and the higher valence edge in GaSe"}, "standard_errors": {"valence_offset_eV": 0.01, "conduction_offset_eV": 0.01}, "definitions": {"valence_offset_eV": "The film's valence edge less the substrate's.", "conduction_offset_eV": "The film's conduction edge less the substrate's.", "work_of_separation_J_per_m2": "The energy to part the interface into two relaxed slabs, with the film still strained.", "shortest_distance_across_A": "The shortest distance between an atom of the substrate and one of the film.", "interface_dipole_eV": "How far joining raises the film's levels against the substrate's, from where a common vacuum level puts them.", "standard_errors": "Rough allowances for tied endings, a field in a slab, charge in r²SCAN's bands or a semimetal's gap on the k-mesh. They aren't statistical, and leave out the method's own error."}, "search": ["the learned potential PET-MAD, with D3's dispersion, relaxed 32 placings of 2 pairs of endings, and has a work of separation of 0.43 J/m² for this one", "Y₂SiO₅ ends, before relaxing and in one cell of its face, in O, YO at 1.0 Å, YSiO₂ at 1.5 Å, O at 1.6 Å", "GaSe ends, before relaxing and in one cell of its face, in Se, Ga at 1.2 Å"], "other_endings": ["in the same DFT with GaSe ending in another arrangement of the same planes, which ranks 0.00 J/m² behind: valence offset +1.81 eV, conduction offset −2.97 eV, dipole −0.22 eV and work of separation 0.39 J/m², with a bare ionisation energy of 5.41 eV for GaSe and Se–O nearest across (its joined cell's furthest atom, of O, moved 1.16 Å)", "another pair of endings ties with the first, in this ranking or in the potential's alone, so its values could have come first"], "bonding": "shortest distance across 2.88 Å (Se–O, the film's atom first); contacts within 1.17 times their covalent radii and 0.7 Å of both atoms' shortest: Se–Y 3.3 per nm² at 3.12–3.36 Å", "structure": {"cell_A": [[6.704, 0.0, 0.0], [-3.352, 8.938, 0.0], [0.0, 0.0, 64.8]], "symbols": "O O Y O Si Y O O O O Y Si O Y O O O O Y O Si Y O O O O Y Si O Y O O O O Y O Si Y O O O O Y Si O Y O O O O Y O Si Y O O O O Y Si O Y O O O O Y O Si Y O O O O Y Si O Y O O O O Y O Si Y O O O O Y Si O Y O O Se Ga Ga Se Se Ga Ga Se Se Ga Ga Se Se Ga Ga Se Se Ga Ga Se Se Ga Ga Se Se Ga Ga Se Se Ga Ga Se Se Ga Ga Se Se Ga Ga Se Se Ga Ga Se Se Ga Ga Se Se Ga Ga Se Se Ga Ga Se Se Ga Ga Se Se Ga Ga Se Se Ga Ga Se Se Ga Ga Se Se Ga Ga Se Se Ga Ga Se", "substrate_atoms": 96, "positions_from_the_learned_potential_A": [[3.13, 0.92, 6.54], [0.35, 5.81, 7.1], [-1.75, 5.24, 7.48], [-1.77, 7.51, 7.5], [2.76, 1.95, 7.7], [0.36, 7.99, 7.67], [2.53, 8.72, 7.92], [3.58, 3.39, 7.58], [3.18, 6.13, 8.52], [3.43, 1.19, 9.03], [5.62, 1.94, 8.56], [3.66, 7.71, 8.49], [1.22, 2.35, 8.17], [1.45, 4.76, 8.65], [-0.76, 4.15, 9.03], [0.81, 6.86, 9.65], [-2.51, 8.21, 9.94], [-0.61, 1.83, 10.6], [1.71, 1.26, 10.74], [1.45, 3.86, 10.92], [0.59, 7.22, 11.2], [-0.81, 4.04, 11.27], [3.84, 4.97, 11.37], [-0.07, 8.68, 11.48], [3.36, 2.42, 11.83], [-0.44, 6.15, 11.86], [-2.5, 7.12, 11.94], [2.74, 3.92, 11.96], [1.94, 7.29, 12.15], [5.06, 0.92, 12.35], [0.65, 0.38, 12.55], [-0.98, 2.97, 13.22], [2.37, 4.36, 13.47], [4.0, 6.96, 14.13], [1.71, 6.41, 14.34], [5.29, 0.04, 14.53], [-0.61, 3.41, 14.73], [0.85, 0.22, 14.74], [2.91, 1.18, 14.83], [0.01, 4.91, 14.86], [-0.01, 7.56, 15.36], [0.44, 2.36, 15.39], [2.5, 3.32, 15.48], [3.96, 0.13, 15.5], [4.77, 3.5, 15.69], [-1.71, 6.06, 15.89], [2.7, 5.52, 16.09], [-2.37, 8.11, 16.76], [4.33, 0.57, 17.01], [2.7, 3.16, 17.67], [4.99, 2.62, 17.88], [-1.94, 5.18, 18.07], [-2.74, 8.55, 18.27], [2.5, 5.36, 18.28], [0.44, 6.33, 18.37], [-0.01, 1.12, 18.4], [0.01, 3.77, 18.9], [2.91, 7.5, 18.93], [0.85, 8.47, 19.02], [-0.61, 5.27, 19.04], [-1.41, 8.64, 19.23], [1.71, 2.27, 19.42], [4.0, 1.73, 19.63], [2.37, 4.32, 20.3], [-0.98, 5.71, 20.54], [0.65, 8.31, 21.21], [-1.64, 7.76, 21.42], [1.94, 1.39, 21.61], [2.77, 4.75, 21.81], [4.23, 1.54, 21.81], [-0.4, 2.57, 21.8], [3.36, 6.26, 21.88], [6.59, 0.04, 22.25], [3.87, 3.71, 22.4], [-0.78, 4.64, 22.49], [0.58, 1.49, 22.52], [1.49, 4.83, 22.85], [1.71, 7.42, 22.99], [-0.61, 6.84, 23.15], [4.2, 0.46, 23.82], [0.78, 1.86, 24.07], [-0.76, 4.55, 24.74], [1.47, 3.94, 25.11], [1.21, 6.39, 25.54], [3.68, 0.96, 25.27], [-1.08, 6.73, 25.19], [3.45, 7.49, 24.67], [3.18, 2.52, 25.27], [3.51, 5.26, 26.1], [-0.8, 8.88, 25.84], [0.42, 0.73, 26.07], [2.76, 6.73, 25.98], [4.97, 1.15, 26.24], [4.95, 3.43, 26.32], [0.36, 2.89, 26.63], [3.17, 7.75, 27.14], [-0.95, 4.66, 58.26], [3.57, 4.66, 57.08], [3.57, 4.66, 54.64], [-0.95, 4.66, 53.47], [-2.09, 6.45, 50.17], [-0.93, 4.66, 49.0], [-0.93, 4.66, 46.57], [-2.09, 6.44, 45.4], [-0.95, 4.65, 42.11], [3.56, 4.65, 40.94], [3.56, 4.66, 38.51], [-0.95, 4.66, 37.34], [-2.09, 6.45, 34.04], [-0.91, 4.66, 32.9], [-0.88, 4.71, 30.48], [-2.04, 6.43, 29.27], [-0.95, 8.23, 58.26], [3.57, 8.23, 57.08], [3.57, 8.23, 54.64], [-0.95, 8.23, 53.47], [1.26, 1.08, 50.17], [-0.93, 8.23, 49.0], [-0.93, 8.23, 46.57], [1.26, 1.08, 45.4], [-0.95, 8.23, 42.11], [3.56, 8.23, 40.94], [3.56, 8.23, 38.51], [-0.95, 8.23, 37.34], [1.26, 1.08, 34.04], [-0.93, 8.23, 32.88], [-0.9, 8.22, 30.46], [1.24, 1.06, 29.29], [2.4, 6.44, 58.26], [0.22, 6.44, 57.08], [0.21, 6.44, 54.64], [2.4, 6.44, 53.47], [1.26, 8.23, 50.17], [2.43, 6.44, 49.0], [2.42, 6.44, 46.57], [1.26, 8.23, 45.4], [2.4, 6.44, 42.11], [0.21, 6.44, 40.94], [0.21, 6.44, 38.51], [2.4, 6.44, 37.34], [1.26, 8.23, 34.04], [2.43, 6.45, 32.85], [2.43, 6.47, 30.4], [1.22, 8.23, 29.23], [2.4, 2.87, 58.26], [0.22, 2.87, 57.08], [0.21, 2.87, 54.64], [2.4, 2.87, 53.47], [1.26, 4.66, 50.17], [2.43, 2.87, 49.0], [2.42, 2.87, 46.57], [1.26, 4.66, 45.4], [2.4, 2.86, 42.11], [0.21, 2.86, 40.94], [0.21, 2.87, 38.51], [2.4, 2.87, 37.34], [1.26, 4.66, 34.04], [2.42, 2.87, 32.87], [2.35, 2.9, 30.42], [1.26, 4.69, 29.22], [5.76, 1.08, 58.26], [3.57, 1.08, 57.08], [3.57, 1.08, 54.64], [5.75, 1.08, 53.47], [4.61, 2.87, 50.17], [5.78, 1.08, 49.0], [5.78, 1.08, 46.57], [4.61, 2.87, 45.4], [5.75, 1.08, 42.11], [3.56, 1.08, 40.94], [3.56, 1.08, 38.51], [5.75, 1.08, 37.34], [4.61, 2.87, 34.04], [5.78, 1.08, 32.87], [5.76, 1.02, 30.43], [4.6, 2.9, 29.35]], "relaxed_positions_A": [[3.13, 0.92, 6.54], [0.35, 5.81, 7.1], [-1.75, 5.24, 7.48], [-1.77, 7.51, 7.5], [2.76, 1.95, 7.7], [0.36, 7.99, 7.67], [2.53, 8.72, 7.92], [3.58, 3.39, 7.58], [3.18, 6.13, 8.52], [3.43, 1.19, 9.03], [5.62, 1.94, 8.56], [3.66, 7.71, 8.49], [1.22, 2.35, 8.17], [1.45, 4.76, 8.65], [-0.76, 4.15, 9.03], [0.81, 6.86, 9.65], [-2.51, 8.21, 9.94], [-0.61, 1.83, 10.6], [1.71, 1.26, 10.74], [1.45, 3.86, 10.92], [0.59, 7.22, 11.2], [-0.81, 4.04, 11.27], [3.84, 4.97, 11.37], [-0.07, 8.68, 11.48], [3.36, 2.42, 11.83], [-0.44, 6.15, 11.86], [-2.5, 7.12, 11.94], [2.74, 3.92, 11.96], [1.94, 7.29, 12.15], [5.06, 0.92, 12.35], [0.65, 0.38, 12.55], [-0.98, 2.97, 13.22], [2.37, 4.36, 13.47], [4.0, 6.96, 14.13], [1.71, 6.41, 14.34], [5.29, 0.04, 14.53], [-0.61, 3.41, 14.73], [0.85, 0.22, 14.74], [2.91, 1.18, 14.83], [0.01, 4.91, 14.86], [-0.01, 7.56, 15.36], [0.44, 2.36, 15.39], [2.5, 3.32, 15.48], [3.96, 0.13, 15.5], [4.77, 3.5, 15.69], [-1.71, 6.06, 15.89], [2.7, 5.52, 16.09], [-2.37, 8.11, 16.76], [4.33, 0.57, 17.01], [2.7, 3.16, 17.67], [4.99, 2.62, 17.88], [-1.94, 5.18, 18.07], [-2.74, 8.55, 18.27], [2.5, 5.36, 18.28], [0.44, 6.33, 18.37], [-0.01, 1.12, 18.4], [0.01, 3.77, 18.9], [2.91, 7.5, 18.93], [0.85, 8.47, 19.02], [-0.61, 5.27, 19.04], [-1.41, 8.64, 19.23], [1.71, 2.27, 19.42], [4.0, 1.73, 19.63], [2.37, 4.32, 20.3], [-0.98, 5.71, 20.54], [0.65, 8.31, 21.21], [-1.64, 7.76, 21.42], [1.94, 1.39, 21.61], [2.77, 4.75, 21.81], [4.23, 1.53, 21.8], [-0.4, 2.57, 21.79], [3.37, 6.26, 21.9], [6.59, 0.03, 22.25], [3.86, 3.7, 22.41], [-0.8, 4.64, 22.49], [0.57, 1.49, 22.51], [1.48, 4.83, 22.85], [1.71, 7.42, 23.0], [-0.61, 6.85, 23.15], [4.19, 0.46, 23.82], [0.76, 1.87, 24.07], [-0.76, 4.54, 24.73], [1.46, 3.94, 25.09], [1.23, 6.38, 25.54], [3.67, 0.96, 25.27], [-1.07, 6.73, 25.18], [3.45, 7.51, 24.68], [3.16, 2.52, 25.29], [3.54, 5.28, 26.11], [-0.81, 8.88, 25.85], [0.41, 0.73, 26.05], [2.77, 6.74, 25.99], [4.96, 1.15, 26.24], [4.95, 3.43, 26.3], [0.35, 2.89, 26.63], [3.16, 7.76, 27.16], [-0.95, 4.66, 58.25], [3.57, 4.65, 57.08], [3.57, 4.66, 54.64], [-0.95, 4.66, 53.47], [-2.09, 6.44, 50.17], [-0.93, 4.66, 49.0], [-0.93, 4.66, 46.57], [-2.09, 6.44, 45.4], [-0.95, 4.65, 42.11], [3.56, 4.65, 40.94], [3.57, 4.66, 38.51], [-0.95, 4.66, 37.34], [-2.09, 6.44, 34.04], [-0.91, 4.65, 32.89], [-0.88, 4.71, 30.48], [-2.05, 6.43, 29.27], [-0.95, 8.23, 58.25], [3.57, 8.23, 57.08], [3.57, 8.23, 54.64], [-0.95, 8.23, 53.47], [1.26, 1.08, 50.17], [-0.93, 8.23, 49.0], [-0.93, 8.23, 46.57], [1.26, 1.08, 45.4], [-0.95, 8.23, 42.11], [3.56, 8.23, 40.94], [3.57, 8.23, 38.51], [-0.95, 8.23, 37.34], [1.26, 1.08, 34.04], [-0.93, 8.23, 32.88], [-0.89, 8.22, 30.46], [1.26, 1.06, 29.28], [2.41, 6.44, 58.25], [0.22, 6.44, 57.08], [0.22, 6.44, 54.64], [2.4, 6.44, 53.47], [1.26, 8.23, 50.17], [2.43, 6.44, 49.0], [2.42, 6.44, 46.57], [1.26, 8.23, 45.4], [2.4, 6.44, 42.11], [0.21, 6.44, 40.94], [0.21, 6.44, 38.51], [2.4, 6.44, 37.34], [1.26, 8.23, 34.04], [2.43, 6.45, 32.85], [2.43, 6.47, 30.4], [1.22, 8.23, 29.23], [2.41, 2.87, 58.25], [0.22, 2.87, 57.08], [0.22, 2.87, 54.64], [2.4, 2.87, 53.47], [1.26, 4.66, 50.17], [2.43, 2.87, 49.0], [2.42, 2.87, 46.57], [1.26, 4.66, 45.4], [2.4, 2.86, 42.11], [0.21, 2.86, 40.94], [0.21, 2.87, 38.51], [2.4, 2.87, 37.34], [1.26, 4.66, 34.04], [2.42, 2.87, 32.87], [2.37, 2.89, 30.44], [1.26, 4.68, 29.24], [5.76, 1.08, 58.25], [3.57, 1.08, 57.08], [3.57, 1.08, 54.64], [5.75, 1.08, 53.47], [4.61, 2.87, 50.17], [5.78, 1.08, 49.0], [5.78, 1.08, 46.57], [4.61, 2.87, 45.4], [5.75, 1.08, 42.11], [3.56, 1.08, 40.94], [3.57, 1.08, 38.51], [5.75, 1.08, 37.34], [4.61, 2.87, 34.04], [5.78, 1.08, 32.87], [5.77, 1.03, 30.42], [4.61, 2.9, 29.35]], "largest_force_eV_per_A": 0.04}, "run_times": ["structure search with the learned potential PET-MAD and D3 (176 atoms): 465 s on 16 vCPUs (AMD EPYC).", "r²SCAN+rVV10 potentials and edges of a bulk crystal in our DFT code, 2 runs (8 to 32 atoms): 5 to 22 s each on 16 vCPUs (AMD EPYC, Intel Xeon).", "HSE06 band edges of a bulk crystal in our DFT code (32 atoms): 7 s on 60 vCPUs (AMD EPYC).", "HSE06 band edges of a bulk crystal in our DFT code (8 atoms): 9 s on 16 vCPUs (AMD EPYC).", "r²SCAN+rVV10 relaxation of a slab in our DFT code, 5 runs (80 to 176 atoms): 61 to 1,447 s each on 16 vCPUs (AMD EPYC, Intel Xeon).", "r²SCAN+rVV10 single point of a slab in our DFT code, 2 runs (176 atoms): 229 to 372 s each on 60 vCPUs (AMD EPYC, Intel Xeon).", "r²SCAN+rVV10 single point of a slab in our DFT code, 3 runs (80 to 96 atoms): 88 to 149 s each on 16 vCPUs (AMD EPYC)."]}